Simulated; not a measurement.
{"property": "nucleation of a metal on a surface: a small cluster, flat against heaped", "metal": "Sn", "atoms": 3, "substrate": "monolayer WS₂", "series": ["Sn clusters on monolayer WS₂, by the number of atoms", "Clusters of 3 atoms on monolayer WS₂, by the metal", "Clusters of 3 Sn atoms, by the substrate"], "slab": "It's one free-standing layer. Its cell has 48 atoms.", "method": "Plane-wave PAW DFT, with a dipole correction, a 2×2 k-mesh and 0.03 eV of Gaussian smearing, from which the energies are extrapolated to none. r²SCAN+rVV10 (cutoff 450 eV) chose the structures. PBEsol (420 eV) and rev-vdW-DF2 (420 eV) relaxed those again wherever they give a value, with no wider search. Each of these has its own lattice constant. In the DFT code each final energy had a search for lower electronic states with collinear spins, which doesn't try every magnetic order. There is no spin–orbit, zero-point or thermal term, and no vibrations were calculated. The free atom is in each method's lowest state, which needn't be the real atom's.", "search": "The learned potentials PET-MAD-S v1.6.0 and PET-OMat-S v1.0.0 (with D3) and a third one relaxed 370 random, grown and altered starts, and any that split or came within 4.3 Å of its periodic image was dropped. r²SCAN+rVV10 at 450 eV on a 1×1 k-mesh shifted off Γ began to relax 14 of their low structures, and went on with 5, of which 3 had the full settings. A potential also chose some of the relaxations' steps, but every structure here ends on DFT's own forces (at most 0.06 eV/Å, or 0.08 in the other relaxed methods).", "definitions": "A cluster is heaped if an atom sits on top of others, or stands over 1.2 Å above one and clearly further from the slab, so an upright one counts. Any other is called flat, and can be tilted, puckered or even three-dimensional. Either may be a saddle. One under which a bond of the slab has parted counts apart, as reacted. Reactions, alloying and defects weren't searched for. But for their difference, the energies are of the lower of flat and heaped, and a positive binding is a gain.", "known_errors": "This method missed our own marks against measurements. In r²SCAN+rVV10, dimers' binding on metals had a median error of 47% (0.09 eV; always guessing the measured median gives 34%), too strong in 6 of 14, with the right sign in 10 of 11 changes over 0.1 eV. Lone atoms' binding, nearly all on metals, had a median error of 26% (0.53 eV; always guessing the measured median gives 15%), too strong in 21 of 26, with the right sign in 48 of 62 changes over 0.1 eV. Whether the flat cluster of six is the lower gave the observed wetting in 50 of 59 pairs, and wrongly said 'wets' in 9 and 'does not wet' in 0, while guessing that metals alone are wetted gets 50. No nitride, silica or passivated face was among these. A search of twice the effort from another seed, on 25 random pairs of this sort, ended over 0.1 eV lower for 8 of 129 structures and as much higher for 1 (by at most 1.2 eV, or 11% of that one's binding against free atoms). It found 6 forms that the first hadn't, and missed 3. With a denser mesh (and a metal one layer thicker) or a wider sheet, the binding per atom of 12 clusters of four against free atoms moved by at most 0.09 eV (2%). Heaped less flat moved by at most 0.11 eV (10% of its mean size), but for one case whose new search missed the lowest heap, by 2.0 eV.", "doubts": ["Some of these results are doubtful; see the notes after them."], "energies_eV": {"heaped less flat, for the whole cluster (positive if flat is lower)": {"r²SCAN+rVV10": 0.32, "PBEsol": 0.18, "rev-vdW-DF2": 0.18}, "binding per atom, against lone adatoms": {"r²SCAN+rVV10": 1.18, "PBEsol": 1.34, "rev-vdW-DF2": 1.2}, "binding of the last atom, against a lone adatom": {"r²SCAN+rVV10": 1.92, "PBEsol": 2.06, "rev-vdW-DF2": 1.82}, "binding per atom, against free atoms": {"r²SCAN+rVV10": 2.2, "PBEsol": 2.36, "rev-vdW-DF2": 2.23}}, "agreement_on_the_sign": {"heaped less flat, for the whole cluster (positive if flat is lower)": "all 3 methods agree", "binding per atom, against lone adatoms": "all 3 methods agree"}, "structures_in_r²SCAN+rVV10": {"surface_cell_ang": [[12.68, 0.0], [6.34, 10.98]], "flat": {"shape": "planar", "raised_atoms": 0, "distances_between_neighbours_ang": [3.01, 3.01, 3.01], "each_atom's_nearest_in_the_slab_ang": ["S 2.61", "S 2.61", "S 2.61"], "heights_over_the_clean_slab's_highest_atom_but_H_ang": [2.58, 2.58, 2.58], "largest_move_of_a_slab_atom_but_H_ang": 0.06, "bader_charge_e": 0.5, "atoms'_Hirshfeld_moments_muB": [0.0, 0.0, 0.0], "moment_of_the_cell_muB": 0.0, "highest_filled_and_lowest_empty_level_on_the_mesh_from_the_vacuum_eV": [-4.69, -4.0], "binding_within_the_cluster_lifted_off_and_frozen_eV": 5.43, "binding_of_that_frozen_cluster_to_the_slab_eV": 1.16, "distance_to_its_periodic_image_ang": 9.7, "atoms_from_its_middle_ang": ["Sn 1.51 0.87 0.00", "Sn -1.51 0.87 0.00", "Sn 0.00 -1.74 0.00"], "nearest_slab_atoms_ang": ["S -1.56 0.90 -2.61", "S 1.56 0.90 -2.61", "S 0.00 -1.80 -2.61"]}, "heaped": {"shape": "planar", "raised_atoms": 1, "distances_between_neighbours_ang": [2.71, 2.72, 3.33], "each_atom's_nearest_in_the_slab_ang": ["S 2.85", "S 3.25", "S 4.90"], "heights_over_the_clean_slab's_highest_atom_but_H_ang": [2.69, 2.81, 4.89], "largest_move_of_a_slab_atom_but_H_ang": 0.03, "bader_charge_e": 0.3, "atoms'_Hirshfeld_moments_muB": [0.0, 0.0, 0.0], "moment_of_the_cell_muB": 0.0, "highest_filled_and_lowest_empty_level_on_the_mesh_from_the_vacuum_eV": [-4.87, -4.01], "binding_within_the_cluster_lifted_off_and_frozen_eV": 5.46, "binding_of_that_frozen_cluster_to_the_slab_eV": 0.81, "distance_to_its_periodic_image_ang": 9.9, "atoms_from_its_middle_ang": ["Sn -0.01 1.64 -0.78", "Sn -0.01 -1.69 -0.65", "Sn 0.02 0.05 1.43"], "nearest_slab_atoms_ang": ["S -0.03 0.63 -3.44", "S 1.57 -2.09 -3.47", "S -1.62 -2.09 -3.47"]}}, "lone_adatom": {"binding_against_the_free_atom_eV": {"r²SCAN+rVV10": 1.01, "PBEsol": 1.02, "rev-vdW-DF2": 1.03}, "in_r²SCAN+rVV10": {"each_atom's_nearest_in_the_slab_ang": ["S 2.57"], "heights_over_the_clean_slab's_highest_atom_but_H_ang": [2.55], "largest_move_of_a_slab_atom_but_H_ang": 0.02, "bader_charge_e": 0.27, "atoms'_Hirshfeld_moments_muB": [1.4], "moment_of_the_cell_muB": 2.0, "highest_filled_and_lowest_empty_level_on_the_mesh_from_the_vacuum_eV": [-4.58, -3.66]}}, "free_atom's_unpaired_electrons": {"r²SCAN+rVV10": 2.0, "PBEsol": 2.0, "rev-vdW-DF2": 2.0, "HSE06+D3(BJ)": 2.0}, "clean_slab_in_r²SCAN+rVV10": {"band_edges_from_the_vacuum_on_a_3x3_mesh_through_Gamma_eV": [-5.95, -3.98]}, "other_runs": "Those of the lone adatom, the clean slab and the other references are in this pair's record of two atoms, and each smaller cluster's in its own.", "notes_on_the_results": {"doubts": ["The program questioned the state or energy of the free atom in PBEsol (fractionally_occupied_shell) and the free atom in rev-vdW-DF2 (fractionally_occupied_shell)."]}, "run_times": ["relaxations with a learned potential, and not DFT, 4 runs (51 atoms): 1 to 7 s each on one shared H100.", "search for a cluster's structures on the learned potential PET-MAD-S v1.6.0 (51 atoms): 239 s on 8 vCPUs (AMD EPYC).", "search for a cluster's structures on the learned potential PET-OMat-S v1.0.0 (51 atoms): 253 s on 8 vCPUs (AMD EPYC).", "r²SCAN+rVV10 points of a first look at a cluster, in the DFT code, 5 runs (51 atoms): 52 to 344 s each on 8 vCPUs (AMD EPYC, AMD EPYC 9755, Intel Xeon).", "r²SCAN+rVV10 points of a first look at a cluster (first steps chosen on PET-MAD-S v1.6.0, corrected to them), in the DFT code, 4 runs (51 atoms): 119 to 182 s each on 8 vCPUs (AMD EPYC, AMD EPYC 9755, Intel Xeon).", "r²SCAN+rVV10 points of a first look at a cluster (first steps chosen on PET-OMat-S v1.0.0, corrected to them), in the DFT code, 5 runs (51 atoms): 140 to 412 s each on 8 vCPUs (AMD EPYC 9755, Intel Xeon).", "r²SCAN+rVV10 points that relax a cluster (first steps chosen on PET-MAD-S v1.6.0, corrected to them), in the DFT code, 2 runs (51 atoms): 38 to 200 s each on 8 vCPUs (AMD EPYC 9755, Intel Xeon).", "r²SCAN+rVV10 points that relax a cluster, in the DFT code (51 atoms): 37 s on 8 vCPUs (AMD EPYC 9755).", "r²SCAN+rVV10 points that relax a cluster (first steps chosen on PET-OMat-S v1.0.0, corrected to them), in the DFT code, 2 runs (51 atoms): 111 to 1,557 s each on 8 vCPUs (Intel Xeon).", "r²SCAN+rVV10 points that relax a cluster, with the search for lower states (first steps chosen on PET-MAD-S v1.6.0, corrected to them), in the DFT code, 2 runs (51 atoms): 148 to 223 s each on 16 vCPUs (AMD EPYC).", "r²SCAN+rVV10 points that relax a cluster, with the search for lower states (first steps chosen on PET-OMat-S v1.0.0, corrected to them), in the DFT code (51 atoms): 500 s on 16 vCPUs (AMD EPYC 9755).", "PBEsol points that relax a cluster, with the search for lower states (first steps chosen on PET-MAD-S v1.6.0, corrected to them), in the DFT code, 2 runs (51 atoms): 95 to 209 s each on 16 vCPUs (AMD EPYC, AMD EPYC 9755).", "rev-vdW-DF2 points that relax a cluster, with the search for lower states (first steps chosen on PET-MAD-S v1.6.0, corrected to them), in the DFT code, 2 runs (51 atoms): 112 to 193 s each on 16 vCPUs (AMD EPYC, Intel Xeon).", "r²SCAN+rVV10 single points of a cluster lifted off its slab, with the search for lower states, in the DFT code, 2 runs (3 atoms): 58 to 111 s each on 8 vCPUs (AMD EPYC, AMD EPYC 9755)."]}